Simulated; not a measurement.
{"formula": "Ag2Zr3OF12", "space_group": "R-3m", "property": "infrared spectrum", "method": {"name": "r²SCAN, from the harmonic vibrations at Γ and the Born charges", "program": "dft", "known_error": "In our tests of r²SCAN on 200 measured infrared and Raman lines of 41 crystals, half of the frequencies were within 1.6% and nine in ten within 7%, soft ones worst, but no intensity was compared with a measurement."}, "notes": ["By symmetry, the optical modes are 11A1g + 17Eg, seen in Raman spectra alone; 13A2u + 18Eu, seen in infrared spectra alone; and 5A1u + 6A2g, seen in neither.", "Only a few kinds of bond are examined in naming a mode's motion, so it may also stretch others.", "The lines are at their harmonic, transverse frequencies. Stability away from Γ wasn't calculated. Intensities are areas, averaged over directions and for a mole of the formula as it's written. A relative one has the largest as 100, and is null where symmetry forbids the line. Brackets give the direction of the field that is absorbed. Only the main shares of the kinetic energy are given.", "The remaining notes are on the crystal's structure and ground state.", "r²SCAN puts Cu's and Ag's filled d levels too high, so such a compound's gap is typically 1 to 2 eV too narrow, and can close."], "caution": "Some of these results are doubtful; see the notes after them.", "values": {"infrared_active_lines": 31, "strongest_line_cm-1": 328, "its_intensity_km_per_mol": 1279, "total_intensity_km_per_mol": 7389, "highest_polar_longitudinal_frequency_cm-1": 690, "lines": [{"frequency_cm-1": 5, "symmetry": "A2u (∥ c)", "relative_intensity": 0, "raman_active": false, "kinetic_energy": "Ag 92%"}, {"frequency_cm-1": 53, "symmetry": "Eu (⊥ c)", "relative_intensity": 1, "raman_active": false, "kinetic_energy": "Ag 98%"}, {"frequency_cm-1": 60, "symmetry": "Eg", "relative_intensity": null, "raman_active": true, "kinetic_energy": "Ag 91%"}, {"frequency_cm-1": 64, "symmetry": "Eu (⊥ c)", "relative_intensity": 0, "raman_active": false, "kinetic_energy": "Ag 90%"}, {"frequency_cm-1": 68, "symmetry": "Eu (⊥ c)", "relative_intensity": 6, "raman_active": false, "kinetic_energy": "Ag 68%, Zr 16%, F 15%"}, {"frequency_cm-1": 74, "symmetry": "A1g", "relative_intensity": null, "raman_active": true, "kinetic_energy": "Ag 97%"}, {"frequency_cm-1": 74, "symmetry": "A2u (∥ c)", "relative_intensity": 2, "raman_active": false, "kinetic_energy": "Ag 90%"}, {"frequency_cm-1": 77, "symmetry": "Eg", "relative_intensity": null, "raman_active": true, "kinetic_energy": "Zr 55%, F 40%"}, {"frequency_cm-1": 92, "symmetry": "A1u", "relative_intensity": null, "raman_active": false, "kinetic_energy": "Zr 64%, F 36%"}, {"frequency_cm-1": 97, "symmetry": "A2u (∥ c)", "relative_intensity": 7, "raman_active": false, "kinetic_energy": "Ag 81%"}, {"frequency_cm-1": 109, "symmetry": "Eg", "relative_intensity": null, "raman_active": true, "kinetic_energy": "F 95%"}, {"frequency_cm-1": 115, "symmetry": "Eu (⊥ c)", "relative_intensity": 0, "raman_active": false, "kinetic_energy": "Zr 50%, F 42%"}, {"frequency_cm-1": 130, "symmetry": "A2g", "relative_intensity": null, "raman_active": false, "kinetic_energy": "Zr 53%, F 47%"}, {"frequency_cm-1": 138, "symmetry": "A2u (∥ c)", "relative_intensity": 0, "raman_active": false, "kinetic_energy": "F 95%"}, {"frequency_cm-1": 141, "symmetry": "Eu (⊥ c)", "relative_intensity": 0, "raman_active": false, "kinetic_energy": "F 94%"}, {"frequency_cm-1": 151, "symmetry": "Eg", "relative_intensity": null, "raman_active": true, "kinetic_energy": "F 81%, Zr 19%"}, {"frequency_cm-1": 156, "symmetry": "A2g", "relative_intensity": null, "raman_active": false, "kinetic_energy": "F 100%"}, {"frequency_cm-1": 160, "symmetry": "Eu (⊥ c)", "relative_intensity": 58, "raman_active": false, "kinetic_energy": "F 75%, Zr 23%"}, {"frequency_cm-1": 173, "symmetry": "A1g", "relative_intensity": null, "raman_active": true, "kinetic_energy": "F 68%, Zr 23%"}, {"frequency_cm-1": 175, "symmetry": "Eg", "relative_intensity": null, "raman_active": true, "kinetic_energy": "F 74%, Zr 24%"}, {"frequency_cm-1": 178, "symmetry": "A1g", "relative_intensity": null, "raman_active": true, "kinetic_energy": "F 63%, Zr 30%"}, {"frequency_cm-1": 178, "symmetry": "A2g", "relative_intensity": null, "raman_active": false, "kinetic_energy": "F 60%, Zr 40%"}, {"frequency_cm-1": 180, "symmetry": "Eu (⊥ c)", "relative_intensity": 0, "raman_active": false, "kinetic_energy": "F 82%, Zr 17%"}, {"frequency_cm-1": 184, "symmetry": "Eg", "relative_intensity": null, "raman_active": true, "kinetic_energy": "F 92%"}, {"frequency_cm-1": 205, "symmetry": "Eu (⊥ c)", "relative_intensity": 11, "raman_active": false, "kinetic_energy": "F 88%"}, {"frequency_cm-1": 205, "symmetry": "A1u", "relative_intensity": null, "raman_active": false, "kinetic_energy": "F 99%"}, {"frequency_cm-1": 212, "symmetry": "A2u (∥ c)", "relative_intensity": 5, "raman_active": false, "kinetic_energy": "F 85%"}, {"frequency_cm-1": 217, "symmetry": "Eg", "relative_intensity": null, "raman_active": true, "kinetic_energy": "Zr 60%, F 40%"}, {"frequency_cm-1": 221, "symmetry": "A1g", "relative_intensity": null, "raman_active": true, "kinetic_energy": "F 64%, O 26%"}, {"frequency_cm-1": 221, "symmetry": "A2u (∥ c)", "relative_intensity": 0, "raman_active": false, "kinetic_energy": "F 49%, O 37%"}, {"frequency_cm-1": 234, "symmetry": "Eu (⊥ c)", "relative_intensity": 28, "raman_active": false, "kinetic_energy": "F 55%, Zr 44%"}, {"frequency_cm-1": 250, "symmetry": "Eu (⊥ c)", "relative_intensity": 10, "raman_active": false, "kinetic_energy": "F 93%"}, {"frequency_cm-1": 254, "symmetry": "Eg", "relative_intensity": null, "raman_active": true, "kinetic_energy": "F 87%"}, {"frequency_cm-1": 266, "symmetry": "Eg", "relative_intensity": null, "raman_active": true, "kinetic_energy": "F 54%, Zr 44%"}, {"frequency_cm-1": 282, "symmetry": "A1g", "relative_intensity": null, "raman_active": true, "kinetic_energy": "F 83%"}, {"frequency_cm-1": 286, "symmetry": "Eg", "relative_intensity": null, "raman_active": true, "kinetic_energy": "F 92%"}, {"frequency_cm-1": 288, "symmetry": "Eu (⊥ c)", "relative_intensity": 0, "raman_active": false, "kinetic_energy": "F 91%"}, {"frequency_cm-1": 289, "symmetry": "A1u", "relative_intensity": null, "raman_active": false, "kinetic_energy": "F 79%, Zr 21%", "motion": "stretches Zr–F"}, {"frequency_cm-1": 295, "symmetry": "A2u (∥ c)", "relative_intensity": 38, "raman_active": false, "kinetic_energy": "F 63%, Zr 27%"}, {"frequency_cm-1": 308, "symmetry": "A2g", "relative_intensity": null, "raman_active": false, "kinetic_energy": "F 100%", "motion": "stretches Zr–F"}, {"frequency_cm-1": 313, "symmetry": "A2u (∥ c)", "relative_intensity": 3, "raman_active": false, "kinetic_energy": "F 88%"}, {"frequency_cm-1": 319, "symmetry": "Eu (⊥ c)", "relative_intensity": 3, "raman_active": false, "kinetic_energy": "F 98%", "motion": "stretches Zr–F"}, {"frequency_cm-1": 319, "symmetry": "A1u", "relative_intensity": null, "raman_active": false, "kinetic_energy": "F 91%", "motion": "stretches Zr–F"}, {"frequency_cm-1": 319, "symmetry": "A1g", "relative_intensity": null, "raman_active": true, "kinetic_energy": "F 75%, Zr 22%"}, {"frequency_cm-1": 328, "symmetry": "Eu (⊥ c)", "relative_intensity": 100, "raman_active": false, "kinetic_energy": "F 89%", "motion": "stretches Zr–F"}, {"frequency_cm-1": 335, "symmetry": "Eg", "relative_intensity": null, "raman_active": true, "kinetic_energy": "F 86%", "motion": "stretches Zr–F"}, {"frequency_cm-1": 337, "symmetry": "A2u (∥ c)", "relative_intensity": 3, "raman_active": false, "kinetic_energy": "F 79%, Zr 18%"}, {"frequency_cm-1": 343, "symmetry": "A1g", "relative_intensity": null, "raman_active": true, "kinetic_energy": "F 79%"}, {"frequency_cm-1": 346, "symmetry": "A2g", "relative_intensity": null, "raman_active": false, "kinetic_energy": "F 100%", "motion": "stretches Zr–F"}, {"frequency_cm-1": 358, "symmetry": "Eg", "relative_intensity": null, "raman_active": true, "kinetic_energy": "F 74%, Zr 23%", "motion": "stretches Zr–F"}, {"frequency_cm-1": 388, "symmetry": "A1g", "relative_intensity": null, "raman_active": true, "kinetic_energy": "Zr 50%, F 45%"}, {"frequency_cm-1": 393, "symmetry": "Eu (⊥ c)", "relative_intensity": 46, "raman_active": false, "kinetic_energy": "F 90%", "motion": "stretches Zr–F"}, {"frequency_cm-1": 402, "symmetry": "Eg", "relative_intensity": null, "raman_active": true, "kinetic_energy": "F 95%", "motion": "stretches Zr–F"}, {"frequency_cm-1": 403, "symmetry": "A2u (∥ c)", "relative_intensity": 17, "raman_active": false, "kinetic_energy": "F 81%, Zr 17%", "motion": "stretches Zr–F"}, {"frequency_cm-1": 407, "symmetry": "Eu (⊥ c)", "relative_intensity": 21, "raman_active": false, "kinetic_energy": "F 62%, Zr 37%", "motion": "stretches Zr–F"}, {"frequency_cm-1": 411, "symmetry": "A1g", "relative_intensity": null, "raman_active": true, "kinetic_energy": "F 50%, O 40%"}, {"frequency_cm-1": 418, "symmetry": "A1u", "relative_intensity": null, "raman_active": false, "kinetic_energy": "F 95%", "motion": "stretches Zr–F"}, {"frequency_cm-1": 424, "symmetry": "A2u (∥ c)", "relative_intensity": 2, "raman_active": false, "kinetic_energy": "O 39%, Zr 38%, F 22%"}, {"frequency_cm-1": 436, "symmetry": "A2g", "relative_intensity": null, "raman_active": false, "kinetic_energy": "F 94%", "motion": "stretches Zr–F"}, {"frequency_cm-1": 454, "symmetry": "Eg", "relative_intensity": null, "raman_active": true, "kinetic_energy": "F 98%", "motion": "stretches Zr–F"}, {"frequency_cm-1": 456, "symmetry": "Eg", "relative_intensity": null, "raman_active": true, "kinetic_energy": "F 91%", "motion": "stretches Zr–F"}, {"frequency_cm-1": 461, "symmetry": "A2u (∥ c)", "relative_intensity": 84, "raman_active": false, "kinetic_energy": "F 86%", "motion": "stretches Zr–F"}, {"frequency_cm-1": 470, "symmetry": "Eu (⊥ c)", "relative_intensity": 50, "raman_active": false, "kinetic_energy": "F 86%", "motion": "stretches Zr–F"}, {"frequency_cm-1": 495, "symmetry": "A1g", "relative_intensity": null, "raman_active": true, "kinetic_energy": "F 97%", "motion": "stretches Zr–F"}, {"frequency_cm-1": 518, "symmetry": "Eg", "relative_intensity": null, "raman_active": true, "kinetic_energy": "F 75%", "motion": "stretches Zr–F"}, {"frequency_cm-1": 519, "symmetry": "Eu (⊥ c)", "relative_intensity": 29, "raman_active": false, "kinetic_energy": "F 83%", "motion": "stretches Zr–F"}, {"frequency_cm-1": 537, "symmetry": "A2u (∥ c)", "relative_intensity": 17, "raman_active": false, "kinetic_energy": "F 97%", "motion": "stretches Zr–F"}, {"frequency_cm-1": 586, "symmetry": "A1g", "relative_intensity": null, "raman_active": true, "kinetic_energy": "F 73%, Zr 27%", "motion": "stretches Zr–F"}, {"frequency_cm-1": 664, "symmetry": "Eu (⊥ c)", "relative_intensity": 34, "raman_active": false, "kinetic_energy": "O 75%, F 23%", "motion": "stretches Zr–O"}, {"frequency_cm-1": 670, "symmetry": "Eg", "relative_intensity": null, "raman_active": true, "kinetic_energy": "O 76%, F 21%", "motion": "stretches Zr–O"}]}, "structure": {"cell": {"a": 7.655, "c": 26.946}, "sites": [["Ag", "3a", 0, 0, 0], ["Ag", "3b", 0, 0, 0.5], ["Ag", "6c", 0, 0, 0.1328], ["Zr", "18h", 0.1515, 0.8485, 0.2665], ["O", "6c", 0, 0, 0.2831], ["F", "18f", 0.3466, 0, 0], ["F", "18h", 0.1119, 0.8881, 0.5868], ["F", "18h", 0.1425, 0.8575, 0.1931], ["F", "18h", 0.1605, 0.8395, 0.9179]], "relaxed_in": "r²SCAN", "starting_structure": "a guess, made by putting other elements into another crystal's structure, and relaxing or resizing it with learned potentials"}, "ground_state": {"method": "r²SCAN", "program": "dft", "energy_above_hull_meV_per_atom": 0, "magnetic_order": "none"}, "notes_on_the_results": {"notes": ["The second strongest line, at 461 cm⁻¹, is 84% as strong as the strongest, so a small error could make them change places.", "The Born charges, as means over directions and each element's atoms, are 1.47 for Ag, 4.93 for Zr, −2.23 for O and −1.29 for F. A line's dipole needn't follow from the mean Born charges, since their principal values run from 1.05 to 1.73 for Ag, from −2.84 to −1.01 for O and from −2.71 to −0.60 for F.", "The polar mode at 5 cm⁻¹ is so soft that a small error in the forces would move it far.", "The lowest vibration at Γ, at 5 cm⁻¹, is too near zero to tell whether the crystal would distort."]}, "run_times": {"this_property": ["r²SCAN DFPT Γ-point phonons, permittivity and Born charges with their ground state (36 atoms, 25 k-points, further k-points of its own for the field's response): 2.4 min on 16 vCPUs (Intel Xeon)."]}}